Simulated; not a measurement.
{"material": "Imma Ca₃GeO(110) on Cccm SrGa₂Te₄(010)", "family": "junctions of semiconductors and insulators", "design": {"substrate": "SrGa2Te4", "film": "Ca3GeO", "fit": 1}, "method": "One abrupt interface between two stoichiometric slabs in vacuum, at 0 K, with the film strained to the substrate. Indices are on the axes of each space group's standard setting. Each crystal was relaxed beforehand in r²SCAN+rVV10 in VASP. The learned potential PET-MAD ranked its faces and endings, and with D3 chose the arrangement, and but for magnetic metals and some other magnets set the film's thinning and inner displacements and each slab's far face, which DFT holds as they are. r²SCAN+rVV10 in our DFT code (PAW, 480 eV, dipole correction) relaxed up to 6 Å on each side of the interface, and the same atoms of each slab alone, for up to three pairs of endings. The values are those of the pair with the highest work of separation less the cost of its two cuts, which is the potential's less what the bare slabs gain in DFT. Band edges are those of the unstrained bulk crystals in HSE06, plus any spin–orbit shift from r²SCAN in VASP, lined up by the atoms' potentials in each slab's middle, and followed to the interface along any field there.", "check_against_measurements": {"summary": "The valence offsets were compared with published measurements on 103 pairs, whatever face was measured, and the conduction offsets on 40, many of them derived from measured gaps. They were 0.91 and 0.93 eV off (root mean square). Half of the valence offsets were within 0.38 eV, but 19 missed by over 1 eV, and the worst by 3.9 eV. Sorted afterwards, those with a face that is said to be made neutral by a partly filled plane, or with a warning of a field, did no better than predicting no change, and those with a gap of over 6 eV were about 1.2 eV off. The work and the dipole are unchecked. About a fifth of the library was added after this comparison: most of its magnets, ordered alloys and semimetals, every crystal of over 24 atoms, and those with Pr, Nd or a noble gas.", "properties": {"valence offset": {"bar": "missed, with a mean error in a change of 0.92 eV, against a bar of 0.35 and 1.76 for predicting no change", "least_change_taken_as_resolved": "0.95 eV"}, "conduction offset": {"bar": "missed, with a mean error in a change of 0.70 eV, against a bar of 0.35 and 1.42 for predicting no change", "least_change_taken_as_resolved": "0.95 eV"}}}, "known_limit": "Our DFT code often warns that a k-mesh, which is shifted off Γ, lacks the crystal's symmetry. For 107 bulk crystals with that warning, the HSE06 gaps were within 0.1 eV of VASP's. Its effect on the slabs is untested.", "warnings": ["Nothing tests how far the two crystals would react in time, or whether this interface could be grown. Other faces, endings or oxygen contents can give very different values."], "caution": "Some of these results are doubtful; see the notes after them.", "substrate": {"formula": "SrGa2Te4", "space_group": "Cccm", "lattice_lengths_A": [6.724, 11.68, 11.715], "face": "(010)", "cells_in_the_ending": 1, "outer_planes_before_relaxing": "Sr, Te₂ at 0.9 Å, Ga₄Te₄ at 2.9 Å (the cut goes through a plane of Sr₂, and leaves it partly filled, with Sr)", "on_the_relaxed_bare_face": "each element's outermost atom lies at a depth of 0.0 Å for Sr, 0.2 Å for Te and 2.1 Å for Ga", "hse06_gap_eV": 0.85, "r2scan_rvv10_gap_without_spin_orbit_coupling_eV": 0.66, "spin_orbit_coupling_included": true, "bare_ionisation_energy_eV": 4.14, "bare_electron_affinity_eV": 3.3}, "film": {"formula": "Ca3GeO", "space_group": "Imma", "lattice_lengths_A": [6.639, 9.387, 6.67], "face": "(110)", "cells_in_the_ending": 2, "outer_planes_before_relaxing": "Ca₃Ge, O₂ at 1.4 Å, Ca₆Ge₂ at 2.7 Å", "on_the_relaxed_bare_face": "each element's outermost atom lies at a depth of 0.0 Å for Ca, 0.0 Å for Ge and 1.3 Å for O", "note": "The lattice lengths are the unstrained crystal's, and the bare levels the strained film's.", "hse06_gap_eV": 0.61, "r2scan_rvv10_gap_without_spin_orbit_coupling_eV": 0.4, "spin_orbit_coupling_included": true, "bare_ionisation_energy_eV": 2.7, "bare_electron_affinity_eV": 2.09}, "fit": "2 cells of Ca₃GeO(110) on 1 of SrGa₂Te₄(010), with [001] along [100], in 78.8 Å² and 146 atoms; the film is strained by +1.9% and +0.8% in the plane and −0.5% along its normal", "values": {"valence_offset_eV": 1.11, "conduction_offset_eV": 0.87, "work_of_separation_J_per_m2": 1.38, "shortest_distance_across_A": 2.9, "interface_dipole_eV": -0.34, "alignment": "a broken gap (type III), with the lower conduction edge in SrGa₂Te₄ and the higher valence edge in Ca₃GeO"}, "standard_errors": {"valence_offset_eV": 0.2, "conduction_offset_eV": 0.2, "interface_dipole_eV": 0.2}, "definitions": {"valence_offset_eV": "The film's valence edge less the substrate's.", "conduction_offset_eV": "The film's conduction edge less the substrate's.", "work_of_separation_J_per_m2": "The energy to part the interface into two relaxed slabs, with the film still strained.", "shortest_distance_across_A": "The shortest distance between an atom of the substrate and one of the film.", "interface_dipole_eV": "How far joining raises the film's levels against the substrate's, from where a common vacuum level puts them.", "standard_errors": "Rough allowances for tied endings, a field in a slab, charge in r²SCAN's bands or a semimetal's gap on the k-mesh. They aren't statistical, and leave out the method's own error."}, "search": ["the learned potential PET-MAD, with D3's dispersion, relaxed 32 placings of 2 pairs of endings, and has a work of separation of 1.48 J/m² for this one", "SrGa₂Te₄ ends, before relaxing and in one cell of its face, in Sr, Te₂ at 0.9 Å, Ga₄Te₄ at 2.9 Å (the cut goes through a plane of Sr₂, and leaves it partly filled, with Sr)", "Ca₃GeO(110) is made neutral by a partly filled outer plane, and ends, before relaxing and in 2 cells of its face, in Ca₃Ge, O₂ at 1.4 Å, Ca₆Ge₂ at 2.7 Å"], "other_endings": ["in the same DFT with Ca₃GeO ending in O, Ca₆Ge₂ at 1.4 Å, O₂ at 2.7 Å, which ranks 0.46 J/m² behind: valence offset +1.21 eV, conduction offset +0.97 eV, dipole +0.52 eV and work of separation 0.97 J/m², with a bare ionisation energy of 3.45 eV for Ca₃GeO and O–Sr nearest across (its joined cell's furthest atom, of Te, moved 1.65 Å; less sure, for charge in r²SCAN's own bands and a rearranged joined cell)"], "bonding": "shortest distance across 2.90 Å (Ca–Ga, the film's atom first); contacts within 1.17 times their covalent radii and 0.7 Å of both atoms' shortest: Ca–Ga 3.8 per nm² at 2.90–3.35 Å, Ca–Te 20.3 per nm² at 3.09–3.57 Å, Ge–Sr 1.3 per nm² at 3.12 Å", "structure": {"cell_A": [[6.724, 0.0, 0.0], [0.0, 11.715, 0.0], [0.0, 0.0, 60.48]], "symbols": "Sr Te Te Ga Ga Te Te Te Te Ga Ga Te Te Sr Sr Te Te Ga Ga Te Te Te Te Ga Ga Te Te Sr Sr Te Te Ga Ga Te Te Te Te Ga Ga Te Te Sr Sr Te Te Ga Ga Te Te Te Te Ga Ga Te Te Sr Ca Ge Ca Ca O O Ca Ca Ca Ge Ca Ge Ca Ca O O Ca Ca Ca Ge Ca Ge Ca Ca O O Ca Ca Ca Ge Ca Ge Ca Ca O O Ca Ca Ca Ge Ca Ge Ca Ca O O Ca Ca Ca Ge Ca Ge Ca Ca O O Ca Ca Ca Ge Ca Ge Ca Ca O O Ca Ca Ca Ge Ca Ge Ca Ca O O Ca Ca Ca Ge Ca Ge Ca Ca O O Ca Ca Ge Ca", "substrate_atoms": 56, "positions_from_the_learned_potential_A": [[0.0, 8.78, 6.94], [5.24, 11.71, 7.07], [1.48, 5.85, 7.07], [3.49, 0.09, 9.04], [3.24, 5.76, 9.04], [1.81, 9.76, 9.27], [1.79, 2.08, 9.06], [4.92, 7.8, 9.27], [4.94, 3.77, 9.06], [0.09, 0.12, 9.24], [6.63, 5.73, 9.23], [5.05, 0.01, 11.18], [1.67, 5.84, 11.18], [3.36, 8.79, 12.06], [3.36, 2.93, 12.06], [1.76, 0.0, 12.95], [4.97, 5.86, 12.95], [6.72, 0.0, 14.89], [0.01, 5.86, 14.89], [5.04, 9.67, 14.98], [5.04, 2.04, 14.98], [1.68, 7.9, 14.98], [1.68, 3.82, 14.98], [3.37, 0.0, 15.07], [3.35, 5.86, 15.07], [1.61, 0.0, 17.01], [5.12, 5.86, 17.01], [0.0, 8.79, 17.9], [0.0, 2.93, 17.9], [5.12, 0.0, 18.79], [1.61, 5.86, 18.79], [3.35, 0.0, 20.73], [3.37, 5.86, 20.73], [1.68, 9.67, 20.82], [1.68, 2.04, 20.82], [5.04, 7.9, 20.82], [5.04, 3.82, 20.82], [0.01, 0.0, 20.91], [6.72, 5.86, 20.91], [4.97, 0.0, 22.85], [1.76, 5.86, 22.85], [3.36, 8.79, 23.74], [3.36, 2.93, 23.74], [1.49, 11.67, 24.74], [4.56, 5.87, 24.92], [0.49, 1.33, 26.9], [6.49, 5.86, 26.63], [5.05, 9.62, 26.66], [4.39, 2.11, 26.9], [1.44, 7.83, 26.6], [1.05, 3.76, 25.84], [3.25, 11.45, 26.63], [2.99, 5.34, 27.08], [2.12, 11.1, 29.42], [5.99, 5.31, 29.37], [2.12, 3.03, 29.14], [2.94, 5.16, 53.45], [5.92, 5.1, 53.47], [0.33, 7.76, 53.54], [4.91, 2.39, 53.31], [2.87, 3.19, 52.27], [5.95, 8.89, 52.1], [4.28, 10.05, 51.25], [0.82, 4.23, 51.19], [2.28, 1.31, 51.01], [2.41, 7.1, 50.96], [5.47, 6.97, 51.0], [5.92, 1.12, 50.83], [0.74, 9.79, 50.75], [4.22, 3.93, 50.63], [2.53, 10.98, 49.71], [5.9, 5.08, 49.54], [4.22, 0.35, 48.41], [0.84, 6.25, 48.41], [2.83, 9.0, 48.32], [2.54, 3.14, 48.21], [6.22, 3.15, 48.23], [5.87, 9.01, 48.19], [0.85, 0.05, 48.15], [4.21, 5.91, 48.15], [2.53, 7.06, 46.92], [5.9, 1.2, 46.92], [4.22, 2.35, 45.68], [0.86, 8.21, 45.68], [2.26, 5.11, 45.57], [2.54, 10.97, 45.57], [5.62, 10.97, 45.57], [5.9, 5.11, 45.57], [0.86, 2.01, 45.46], [4.22, 7.87, 45.46], [2.54, 3.15, 44.23], [5.9, 9.01, 44.23], [4.21, 4.29, 42.98], [0.85, 10.15, 42.98], [2.81, 1.19, 42.88], [2.54, 7.06, 42.87], [6.17, 7.05, 42.88], [5.9, 1.2, 42.87], [0.85, 3.96, 42.76], [4.21, 9.82, 42.76], [2.53, 10.96, 41.53], [5.9, 5.11, 41.53], [4.22, 6.26, 40.28], [0.86, 0.4, 40.28], [2.26, 9.02, 40.17], [2.54, 3.16, 40.18], [5.62, 3.16, 40.17], [5.9, 9.02, 40.18], [0.86, 5.91, 40.07], [4.22, 0.06, 40.07], [2.54, 7.06, 38.83], [5.9, 1.2, 38.83], [4.21, 8.2, 37.59], [0.85, 2.34, 37.59], [2.81, 5.1, 37.49], [2.54, 10.97, 37.48], [6.17, 10.96, 37.49], [5.9, 5.11, 37.48], [0.85, 7.86, 37.37], [4.21, 2.01, 37.37], [2.53, 3.16, 36.14], [5.9, 9.01, 36.14], [4.36, 10.18, 34.75], [0.8, 4.17, 34.81], [2.3, 1.21, 34.75], [2.57, 7.06, 34.83], [5.71, 6.98, 34.85], [5.88, 1.2, 34.84], [1.03, 9.85, 34.87], [4.16, 4.03, 34.62], [2.49, 10.99, 33.43], [5.86, 5.11, 33.35], [3.87, 0.56, 31.92], [1.01, 6.03, 32.11], [2.61, 9.04, 32.12], [2.45, 3.26, 32.26], [5.95, 3.16, 31.88], [6.21, 8.73, 32.6], [0.45, 0.04, 32.08], [4.21, 6.18, 31.93], [2.41, 7.27, 30.71], [5.73, 1.23, 30.9], [5.61, 0.12, 28.99], [3.71, 7.71, 28.85], [5.11, 9.58, 30.73], [0.59, 8.21, 29.54]], "relaxed_positions_A": [[0.0, 8.78, 6.94], [5.24, 11.71, 7.07], [1.48, 5.85, 7.07], [3.49, 0.09, 9.04], [3.24, 5.76, 9.04], [1.81, 9.76, 9.27], [1.79, 2.08, 9.06], [4.92, 7.8, 9.27], [4.94, 3.77, 9.06], [0.09, 0.12, 9.24], [6.63, 5.73, 9.23], [5.05, 0.01, 11.18], [1.67, 5.84, 11.18], [3.36, 8.79, 12.06], [3.36, 2.93, 12.06], [1.76, 0.0, 12.95], [4.97, 5.86, 12.95], [6.72, 0.0, 14.89], [0.01, 5.86, 14.89], [5.04, 9.67, 14.98], [5.04, 2.04, 14.98], [1.68, 7.9, 14.98], [1.68, 3.82, 14.98], [3.37, 0.0, 15.07], [3.35, 5.86, 15.07], [1.61, 0.0, 17.01], [5.12, 5.86, 17.01], [0.0, 8.79, 17.9], [0.0, 2.93, 17.9], [5.12, 0.0, 18.79], [1.61, 5.86, 18.79], [3.35, 0.0, 20.73], [3.37, 5.86, 20.73], [1.68, 9.67, 20.82], [1.68, 2.04, 20.82], [5.04, 7.9, 20.82], [5.04, 3.82, 20.82], [0.01, 0.0, 20.91], [6.72, 5.86, 20.91], [4.97, 0.0, 22.85], [1.76, 5.86, 22.85], [3.36, 8.79, 23.74], [3.36, 2.93, 23.74], [1.54, 11.65, 24.76], [4.58, 5.87, 24.92], [0.49, 1.28, 26.9], [6.49, 5.85, 26.64], [5.1, 9.61, 26.66], [4.38, 2.11, 26.91], [1.47, 7.8, 26.59], [1.02, 3.73, 25.84], [3.3, 11.43, 26.66], [2.99, 5.28, 27.07], [2.16, 11.05, 29.44], [5.99, 5.29, 29.36], [2.09, 3.02, 29.2], [2.95, 5.16, 53.48], [5.93, 5.11, 53.51], [0.34, 7.76, 53.58], [4.91, 2.4, 53.34], [2.88, 3.2, 52.31], [5.96, 8.89, 52.13], [4.29, 10.06, 51.28], [0.82, 4.24, 51.22], [2.28, 1.32, 51.05], [2.42, 7.11, 51.0], [5.48, 6.98, 51.03], [5.92, 1.13, 50.86], [0.75, 9.79, 50.79], [4.23, 3.94, 50.66], [2.54, 10.98, 49.74], [5.91, 5.09, 49.58], [4.22, 0.36, 48.44], [0.84, 6.26, 48.44], [2.83, 9.0, 48.36], [2.55, 3.15, 48.25], [6.23, 3.15, 48.27], [5.87, 9.01, 48.23], [0.86, 0.06, 48.19], [4.22, 5.92, 48.19], [2.54, 7.06, 46.96], [5.9, 1.21, 46.96], [4.23, 2.36, 45.71], [0.87, 8.21, 45.71], [2.27, 5.12, 45.6], [2.54, 10.98, 45.6], [5.63, 10.98, 45.6], [5.9, 5.12, 45.6], [0.87, 2.02, 45.5], [4.23, 7.87, 45.5], [2.54, 3.16, 44.26], [5.9, 9.02, 44.26], [4.21, 4.3, 43.01], [0.85, 10.16, 43.01], [2.82, 1.2, 42.91], [2.55, 7.07, 42.91], [6.18, 7.06, 42.91], [5.91, 1.21, 42.91], [0.86, 3.97, 42.8], [4.22, 9.82, 42.8], [2.54, 10.97, 41.56], [5.9, 5.11, 41.56], [4.23, 6.26, 40.32], [0.87, 0.41, 40.32], [2.27, 9.02, 40.21], [2.54, 3.17, 40.21], [5.63, 3.17, 40.21], [5.9, 9.02, 40.21], [0.87, 5.92, 40.11], [4.23, 0.06, 40.11], [2.54, 7.07, 38.87], [5.9, 1.21, 38.87], [4.21, 8.21, 37.62], [0.85, 2.35, 37.62], [2.82, 5.11, 37.52], [2.55, 10.97, 37.51], [6.18, 10.96, 37.52], [5.91, 5.11, 37.51], [0.86, 7.87, 37.4], [4.22, 2.01, 37.4], [2.54, 3.16, 36.17], [5.9, 9.02, 36.17], [4.36, 10.18, 34.81], [0.81, 4.16, 34.84], [2.32, 1.21, 34.78], [2.59, 7.07, 34.81], [5.74, 6.96, 34.89], [5.88, 1.21, 34.84], [1.03, 9.88, 34.91], [4.18, 4.02, 34.65], [2.5, 11.0, 33.44], [5.88, 5.09, 33.38], [3.89, 0.57, 31.96], [1.03, 6.01, 32.13], [2.59, 9.03, 32.13], [2.45, 3.26, 32.29], [5.95, 3.14, 31.94], [6.16, 8.73, 32.65], [0.43, 0.01, 32.13], [4.26, 6.21, 31.97], [2.37, 7.28, 30.73], [5.74, 1.25, 30.92], [5.61, 0.15, 29.04], [3.69, 7.68, 28.87], [5.13, 9.57, 30.71], [0.56, 8.17, 29.52]], "largest_force_eV_per_A": 0.037}, "notes_on_the_results": {"warnings": ["SrGa₂Te₄'s bare levels, and so the dipole, are those of its partly filled plane, and may be far from a real surface's. So may the line-up, where the crystals hardly bond.", "Ca₃GeO's bare levels, and so the dipole, are those of its partly filled plane, and may be far from a real surface's. So may the line-up, where the crystals hardly bond.", "In r²SCAN's narrower gaps the two crystals' bands overlap, so charge that passes between them may make the offsets too small.", "The joined cell has rearranged, moving an atom of Sr in SrGa₂Te₄ by 2.1 Å and an atom of Ca in Ca₃GeO by 3.3 Å, and another search could end elsewhere.", "The crystals have begun to react or mix, and the values include that. These atoms have lost at least half of their shortest bonds to their own crystal, and are bonded to the other: 3 Te of SrGa₂Te₄ (from Ga to Ca)."]}, "run_times": ["structure search with the learned potential PET-MAD and D3 (146 atoms): 448 s on 16 vCPUs (AMD EPYC).", "r²SCAN+rVV10 potentials and edges of a bulk crystal in our DFT code, 2 runs (10 to 14 atoms): 11 to 12 s each on 16 vCPUs (AMD EPYC, Intel Xeon).", "HSE06 band edges of a bulk crystal in our DFT code, 2 runs (10 to 14 atoms): 8 to 17 s each on 16 vCPUs (AMD EPYC).", "r²SCAN+rVV10 relaxation of a slab in our DFT code, 5 runs (56 to 146 atoms): 167 to 2,094 s each on 16 vCPUs (Intel Xeon).", "r²SCAN+rVV10 single point of a slab in our DFT code, 5 runs (56 to 146 atoms): 106 to 529 s each on 16 vCPUs (Intel Xeon)."]}